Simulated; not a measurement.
{"series": "Adsorption of the methylchlorosilanes on bare GaN(10-10)", "what_changes": "the number of Cl", "about": "These values are gathered from the members' own records, and the series may have further members that aren't given here. A pair of members is compared in the methods that have both. The methods disagree on it if two put it in opposite orders, each by more than any stated margin, and it's otherwise too close to tell if one is within that margin. Signs are counted likewise. A percentage is null where the mean size is within the margin. Agreement between methods doesn't show that they're right.", "quantities": [{"quantity": "adsorption energy, in eV", "methods_and_checks": ["Plane-wave PAW DFT, with one adsorbate in a periodic slab's cell. A learned potential proposed the poses, r²SCAN+rVV10 relaxed the best, and the other functionals took its lowest structure, which they relaxed again on metals and left as it was elsewhere, so another form may be lower in them. Each value is for the lowest structure found in which the adsorbate stays whole, counted from the clean slab and the free adsorbate, and is negative for binding. A member that reacted in every start, or in effect in its lowest structure, is missing. Reactions weren't searched for and no barrier was calculated, so a member with no remark on a lower product may be only metastable too. Members can also differ in their cell, as each one's coverage shows, and unlike surfaces in their slab's thickness and in how fully they're ended."], "members": [{"member": "SiMe4", "note": "1.0 per nm²; no bond to the surface; its class is unchecked against measurements", "r²SCAN+rVV10": -0.78, "rev-vdW-DF2": -0.61, "RPBE-D3": -0.63, "HSE06-D3": -0.92, "ωB97M-V": -0.83}, {"member": "SiMe3Cl", "note": "1.0 per nm²; Cl bonded to the surface's Ga at 2.52 Å; the search also met a lower product of a reaction, at -2.75 eV in r²SCAN+rVV10; its class is unchecked against measurements", "r²SCAN+rVV10": -0.91, "rev-vdW-DF2": -0.79, "RPBE-D3": -0.8, "HSE06-D3": -1.04, "ωB97M-V": -0.96}, {"member": "SiCl4", "note": "1.0 per nm²; Cl partly bonded to the surface's Ga at 2.67 Å; the search also met a lower product of a reaction, at -3.01 eV in r²SCAN+rVV10; its class is unchecked against measurements", "r²SCAN+rVV10": -0.65, "rev-vdW-DF2": -0.53, "RPBE-D3": -0.57, "HSE06-D3": -0.81, "ωB97M-V": -0.71}], "agreement": {"margin": 0.05, "all methods": {"on_each_member's_sign": {"agree": 3, "disagree": 0}, "on_each_pair's_order": {"agree": 3, "disagree": 0}}, "rev-vdW-DF2 against r²SCAN+rVV10": {"on_each_member's_sign": {"agree": 3, "disagree": 0}, "on_each_pair's_order": {"agree": 3, "disagree": 0}, "mean_difference": 0.137, "mean_absolute_difference_as_percent_of_the_mean_size": 17.5, "mean_absolute_difference_in_changes_between_members_as_percent_of_their_mean_size": 19.2}, "RPBE-D3 against r²SCAN+rVV10": {"on_each_member's_sign": {"agree": 3, "disagree": 0}, "on_each_pair's_order": {"agree": 3, "disagree": 0}, "mean_difference": 0.113, "mean_absolute_difference_as_percent_of_the_mean_size": 14.5, "mean_absolute_difference_in_changes_between_members_as_percent_of_their_mean_size": 26.9}, "HSE06-D3 against r²SCAN+rVV10": {"on_each_member's_sign": {"agree": 3, "disagree": 0}, "on_each_pair's_order": {"agree": 3, "disagree": 0}, "mean_difference": -0.143, "mean_absolute_difference_as_percent_of_the_mean_size": 18.4, "mean_absolute_difference_in_changes_between_members_as_percent_of_their_mean_size": 11.5}, "ωB97M-V against r²SCAN+rVV10": {"on_each_member's_sign": {"agree": 3, "disagree": 0}, "on_each_pair's_order": {"agree": 3, "disagree": 0}, "mean_difference": -0.0533, "mean_absolute_difference_as_percent_of_the_mean_size": 6.8, "mean_absolute_difference_in_changes_between_members_as_percent_of_their_mean_size": 3.8}}}]}